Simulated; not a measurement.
{"formula": "Pd2Ag5Ga", "space_group": "Pbam", "property": "Bader charges", "method": {"name": "r²SCAN, with Bader's analysis of the density", "program": "our DFT code", "known_error": "In our tests on over 100 crystals, our DFT code's and VASP's mean charges of an element differed by 0.01 e in the median, and by about 0.3 e at most, in perchlorates, where our DFT code's match a calculation with all the electrons."}, "notes": ["A Bader charge is not an oxidation state: in a salt it's usually smaller, and in an alloy it also counts how the atoms share the space.", "Our own script averages the atoms' charges, and gives any maximum of the density on a bond between two like atoms of a non-metal or metalloid to those atoms.", "Electrons between the atoms, as in an electride, count as an atom's unless the density has a maximum there."], "values": {"mean_charges_e": {"Pd": -0.31, "Ag": 0.02, "Ga": 0.51}, "mean_basin_volumes_Å3": {"Pd": 17.5, "Ag": 16.5, "Ga": 13.4}}, "structure": {"cell": {"a": 5.726, "b": 11.39, "c": 4.005}, "sites": [["Pd", "4g", 0.189, 0.3943, 0], ["Ag", "2b", 0, 0, 0.5], ["Ag", "4g", 0.1967, 0.1361, 0], ["Ag", "4h", 0.0572, 0.7496, 0.5], ["Ga", "2d", 0, 0.5, 0.5]], "relaxed_in": "r²SCAN", "starting_structure": "a guess, made by putting other elements into a known structure and scaling its cell"}, "ground_state": {"method": "r²SCAN", "program": "our DFT code", "energy_above_hull_meV_per_atom": 73, "magnetic_order": "none"}, "run_times": {"this_property": ["Our DFT code, r²SCAN single point with Bader charges (16 atoms, 324 k-points): 22 s on 16 vCPUs (Intel Xeon)."]}}